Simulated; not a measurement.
{"subject": "Segregation of Ti to the Σ11 (332)[1-10] symmetric tilt boundary of Mo (bcc)", "series": ["Guests at the Σ11 (332)[1-10] symmetric tilt boundary of Mo (bcc), in which the guest changes", "Ti at the grain boundaries of Mo (bcc), in which the boundary changes", "Ti at the Σ11 (332)[1-10] symmetric tilt boundary of bcc metals, in which the host changes"], "method": "Plane-wave PAW r²SCAN, at a cutoff of 450 eV, with no spin–orbit coupling, zero-point energy or entropy. The periodic cell has 152 sites and one guest for every 0.93 nm² of the boundary, 10.3 Å from its images. Its size is fixed, and its second boundary, whose atoms are held, is 13.0 Å away. The learned potential PET-MAD proposed forms at the boundary from 21 starts. r²SCAN relaxed 6 of those forms, mostly the likeliest to be lowest. The perfect crystal, in a cell of 128 sites, was searched likewise. The starts had the guest both on sites and in holes, and an atom that it replaces goes to the perfect crystal. A guest beside a vacancy wasn't tried, and a large one may lie lower there. Relaxations ran to 0.015 eV/Å, looser than the program's default, on 4 k-points with a Gaussian smearing of 0.25 eV. Each energy is a single point on 24 k-points, at a smearing of 0.15 eV, with a search for lower electronic states, extrapolated to no smearing. In those the program solves a few k-points and interpolates to the rest, which isn't its default, and the search's trials take a coarser mesh. The other cells' meshes are about as dense. The other methods are such single points on r²SCAN's lowest structures, scaled to their own volume of Mo: PBEsol (330 eV, lengths × 0.9932) and RPBE (330 eV, lengths × 1.008). Neighbours are an element's atoms up to 1.25 times as far as its nearest. A segregation energy is a form's energy less that of the guest's lowest form in the perfect crystal, so a negative one means that the boundary binds it. Whether the guest would dissolve or precipitate isn't tested.", "known_errors": "In our tests on 14 cases in metals, twice the area moved the lowest segregation energy by 0.04 eV on average (6% of the mean size, and at most 0.20 eV), and the change in the work of separation by 0.05 eV on average (5% of the mean size, and at most 0.39 eV). Harder searches on other potentials found a form over 0.05 eV lower, in the bulk or at the boundary, in none of 40 random cases, and on the faces in 1 of 40.", "lab_check": "This sort missed its lab check, of segregation energies in metals. Differences between guests' enthalpies in one metal were off by 0.43 eV, or 139% of their measured size. The median of three of our higher-energy boundaries stood for a polycrystal. Ours is the lowest site's energy at 0 K, while a measurement is made hot, and averages over many sites.", "clean_boundary": {"method": "r²SCAN", "crystal": "bcc", "sigma": 11, "disorientation_deg": 50.48, "energy_J_m2": 1.934, "excess_volume_A": 0.22, "work_of_separation_J_m2": 4.58, "roomiest_hole_radius_A": 2.0, "roomiest_hole_radius_in_the_bulk_A": 1.76, "repeat_in_coincidence_cells": 1, "found_by": "A search of 5,443 trials on interatomic potentials, ranked by the learned PET-MAD, varied the grains' slide, the boundary's number of atoms and its repeat, at the crystal's composition. r²SCAN relaxed the lowest candidates, and this is the lowest of those that ended soundly, or the simplest that ties with it. Another form lies within 3% of its energy."}, "in_the_perfect_crystal": [{"form": "in place of Mo", "r²SCAN": {"site_without_the_guest": {"neighbours": "14 Mo at a mean 2.91 Å", "Voronoi_volume_A3": 15.6}, "guest_to_neighbours_A": {"Mo": [2.74, 2.74, 2.74, 2.74, 2.74, 2.74, 2.74, 2.74, 3.14, 3.14, 3.14, 3.14, 3.14, 3.14]}, "guest_Voronoi_volume_A3": 15.8, "largest_move_of_the_host_A": 0.01, "guest_Bader_charge_e": 1.2}}], "at_the_boundary": [{"form": "in place of Mo, 1.0 Å from the plane (the roomiest site)", "such_places_per_nm2": 8.59, "r²SCAN": {"site_without_the_guest": {"neighbours": "13 Mo at a mean 2.99 Å", "Voronoi_volume_A3": 17.8}, "guest_to_neighbours_A": {"Mo": [2.7, 2.7, 2.89, 2.9, 2.91, 2.91, 2.91, 3.09, 3.09, 3.19, 3.23, 3.34, 3.38]}, "guest_Voronoi_volume_A3": 18.3, "largest_move_of_the_host_A": 0.09, "guest_Bader_charge_e": 1.22, "segregation_energy_eV": 0.1}}, {"form": "in place of Mo, 3.8 Å from the plane", "such_places_per_nm2": 8.59, "r²SCAN": {"site_without_the_guest": {"neighbours": "14 Mo at a mean 2.91 Å", "Voronoi_volume_A3": 15.8}, "guest_to_neighbours_A": {"Mo": [2.73, 2.73, 2.73, 2.75, 2.75, 2.76, 2.77, 2.9, 3.06, 3.06, 3.14, 3.15, 3.15, 3.15]}, "guest_Voronoi_volume_A3": 15.9, "largest_move_of_the_host_A": 0.03, "guest_Bader_charge_e": 1.21, "segregation_energy_eV": 0.12}}, {"form": "in place of Mo, 2.5 Å from the plane", "such_places_per_nm2": 8.59, "r²SCAN": {"site_without_the_guest": {"neighbours": "13 Mo at a mean 2.91 Å", "Voronoi_volume_A3": 16.5}, "guest_to_neighbours_A": {"Mo": [2.73, 2.74, 2.74, 2.77, 2.77, 2.81, 2.81, 2.97, 2.97, 3.18, 3.18, 3.19, 3.2, 3.39]}, "guest_Voronoi_volume_A3": 16.8, "largest_move_of_the_host_A": 0.06, "guest_Bader_charge_e": 1.23, "segregation_energy_eV": 0.18}}, {"form": "in place of Mo, 3.1 Å from the plane (the tightest site)", "such_places_per_nm2": 8.59, "r²SCAN": {"site_without_the_guest": {"neighbours": "12 Mo at a mean 2.85 Å", "Voronoi_volume_A3": 15.3}, "guest_to_neighbours_A": {"Mo": [2.56, 2.69, 2.72, 2.73, 2.73, 2.76, 2.76, 2.76, 3.12, 3.13, 3.13, 3.13]}, "guest_Voronoi_volume_A3": 15.4, "largest_move_of_the_host_A": 0.05, "guest_Bader_charge_e": 1.18, "segregation_energy_eV": 0.2}}, {"form": "in place of Mo, 1.9 Å from the plane", "such_places_per_nm2": 8.59, "r²SCAN": {"site_without_the_guest": {"neighbours": "12 Mo at a mean 2.83 Å", "Voronoi_volume_A3": 15.5}, "guest_to_neighbours_A": {"Mo": [2.54, 2.67, 2.69, 2.69, 2.74, 2.74, 2.81, 2.81, 3.07, 3.07, 3.1, 3.13]}, "guest_Voronoi_volume_A3": 15.6, "largest_move_of_the_host_A": 0.04, "guest_Bader_charge_e": 1.11, "segregation_energy_eV": 0.39}}, {"form": "in place of Mo, 0.7 Å from the plane", "such_places_per_nm2": 8.59, "r²SCAN": {"site_without_the_guest": {"neighbours": "12 Mo at a mean 2.84 Å", "Voronoi_volume_A3": 15.6}, "guest_to_neighbours_A": {"Mo": [2.53, 2.57, 2.65, 2.71, 2.71, 2.88, 2.94, 2.99, 3.0, 3.0, 3.0, 3.13]}, "guest_Voronoi_volume_A3": 15.8, "largest_move_of_the_host_A": 0.04, "guest_Bader_charge_e": 1.07, "segregation_energy_eV": 0.59}}], "lowest_form": {"segregation_energy_eV": {"r²SCAN": 0.1, "PBEsol": 0.13, "RPBE": 0.09}, "agreement": "The methods agree on the sign. In r²SCAN, PBEsol and RPBE the guest prefers the bulk. They span 0.04 eV, or 31% of the largest."}, "cohesion": {"method": "The cell is parted at the weakest cut that was found for the clean boundary (others may be as weak) by 13 Å of vacuum, with a dipole correction, and relaxed. The change in the work of separation is the guest's energy on the faces less that in its lowest form at the boundary (Rice and Wang's measure), so a positive one strengthens it and a negative one embrittles it. This is ideal brittle parting, with no plasticity, and it matters only as far as the guest gathers there. r²SCAN relaxed 3 of the potential's forms on the faces. Some places that would also draw an added Mo atom out of the perfect crystal aren't counted for an added guest.", "lab_check": "This sort passed its lab check, of the sign of a guest's effect on cohesion in metals. Most of those measurements are loose, and the size of the change is unchecked.", "with_the_guest_in_its_lowest_form_on_or_just_under_either_face": {"form": "in place of Mo, in the outermost plane of a face", "r²SCAN": {"site_without_the_guest": {"neighbours": "7 Mo at a mean 2.78 Å"}, "guest_to_neighbours_A": {"Mo": [2.57, 2.69, 2.74, 2.74, 2.99, 2.99, 3.1]}, "largest_move_of_the_host_A": 0.05, "guest_Bader_charge_e": 0.95, "change_in_work_function_eV": -0.11, "segregation_energy_eV": -0.15}, "change_in_work_of_separation_eV_per_guest": {"r²SCAN": -0.25, "PBEsol": -0.36, "RPBE": -0.22}, "at_this_coverage": {"r²SCAN": {"J_m2": -0.04, "percent_of_the_clean_work": -0.9}}, "agreement": "The methods agree on the sign. In r²SCAN, PBEsol and RPBE it lowers the work of separation of the boundary. They span 0.14 eV, or 39% of the largest."}, "with_the_guest_left_where_that_cut_finds_it": {"form": "in place of Mo, 0.5 Å beneath the outermost plane of a face, though open to the vacuum", "r²SCAN": {"site_without_the_guest": {"neighbours": "9 Mo at a mean 2.80 Å"}, "guest_to_neighbours_A": {"Mo": [2.66, 2.71, 2.74, 2.74, 2.76, 2.76, 3.06, 3.08, 3.09]}, "largest_move_of_the_host_A": 0.1, "guest_Bader_charge_e": 0.98, "change_in_work_function_eV": -0.07, "segregation_energy_eV": 0.05}, "change_in_work_of_separation_eV_per_guest": {"r²SCAN": -0.05, "PBEsol": -0.12, "RPBE": -0.04}, "at_this_coverage": {"r²SCAN": {"J_m2": -0.01, "percent_of_the_clean_work": -0.2}}, "agreement": "In PBEsol it lowers the work of this parting, which isn't the easiest. In r²SCAN and RPBE the value is within 0.05 eV of zero. They span 0.08 eV, or 67% of the largest."}}, "structure": {"about": "The lowest form at the boundary, relaxed in r²SCAN, in Å, from the guest outwards. The boundary is normal to z.", "cell": [[8.912, 5.225, 0.0], [-8.912, 5.225, 0.0], [0.0, 0.0, 25.967]], "atoms": "Ti 0.00 0.00 0.00; Mo 2.31 -1.41 0.09; Mo -2.31 -1.41 0.09; Mo 0.00 -2.35 -1.69; Mo 2.23 1.25 1.37; Mo -2.24 1.47 -1.14; Mo -2.23 1.25 1.38; Mo 2.24 1.47 -1.14; Mo 0.00 0.53 -3.04; Mo 0.00 -2.57 1.72; Mo 0.00 2.68 1.74; Mo 0.00 0.32 3.22; Mo 0.00 2.88 -1.70; Mo -2.21 -0.88 -2.40; Mo 2.21 -0.88 -2.40; Mo 2.20 -1.11 2.60; Mo -2.21 -1.11 2.60; Mo -2.22 3.84 0.09; Mo 2.22 3.84 0.09; Mo -4.47 0.03 -0.23; Mo 4.47 0.03 -0.24; Mo -2.23 -3.76 -1.14; Mo 2.23 -3.76 -1.14; Mo 0.00 -1.84 -4.40; Mo -2.22 1.96 -3.76; Mo 2.23 1.96 -3.76; Mo 2.23 1.75 3.89; Mo -2.23 1.75 3.89; Mo -0.01 -2.06 4.53; Mo 0.00 -5.21 -0.20; Mo -4.47 -2.33 -1.72; Mo 4.48 -2.33 -1.72; Mo -4.46 0.52 -3.05; Mo 4.46 0.52 -3.05; Mo 4.46 -2.57 1.72; Mo -4.47 -2.57 1.72; Mo -2.23 -3.27 -3.75; Mo 2.23 -3.27 -3.75; Mo 4.45 0.30 3.19; Mo -4.46 0.30 3.19; Mo -0.01 3.17 4.53; Mo 0.00 3.38 -4.40; Mo -2.23 -0.41 -5.07; Mo 2.23 -0.41 -5.07; Mo 0.00 -4.69 -3.04; Mo 2.23 -3.47 3.89; Mo -2.23 -3.47 3.89; Mo 2.23 -0.64 5.24; Mo -2.23 -0.63 5.23; Mo 0.00 1.01 -5.74; Mo -0.01 -4.91 3.20; Mo -0.01 0.79 5.88; Mo -4.46 -1.84 -4.40; Mo 4.46 -1.84 -4.40; Mo 4.45 -2.06 4.53; Mo -4.46 -2.06 4.53; Mo 6.68 1.24 1.39; Mo -6.69 1.24 1.39; Mo 0.00 -4.21 -5.75; Mo -6.69 -0.88 -2.41; Mo 6.69 -0.88 -2.41; Mo 2.23 2.44 -6.42; Mo -2.23 2.44 -6.42; Mo 0.00 -1.35 -7.10; Mo 6.67 -1.11 2.61; Mo -6.69 -1.11 2.61; Mo 2.22 2.22 6.56; Mo -2.23 2.22 6.56; Mo 2.23 -2.78 -6.42; Mo 4.46 1.01 -5.75; Mo -2.23 -2.78 -6.42; Mo -4.46 1.01 -5.75; Mo 0.00 -4.43 5.89; Mo 0.00 -1.58 7.24; Mo 4.45 0.79 5.89; Mo -4.46 0.79 5.89; Mo 2.22 -3.01 6.56; Mo -2.23 -3.01 6.56; Mo 2.22 0.07 -7.75; Mo -2.23 0.07 -7.75; Mo 0.00 3.87 -7.10; Mo 0.00 3.64 7.24; Mo 2.22 -0.16 7.91; Mo -2.23 -0.16 7.91; Mo -6.69 -0.41 -5.08; Mo 6.69 -0.41 -5.08; Mo 4.46 -1.35 -7.10; Mo -4.46 -1.35 -7.10; Mo 6.68 -0.63 5.24; Mo -6.69 -0.63 5.24; Mo 0.00 1.50 -8.46; Mo 4.45 -1.58 7.24; Mo -4.46 -1.58 7.24; Mo 0.00 1.27 8.59; Mo 0.00 -3.72 -8.45; Mo 0.00 -3.95 8.59; Mo 2.22 -2.31 -9.09; Mo -2.23 -2.31 -9.09; Mo 4.45 1.50 -8.46; Mo -4.46 1.50 -8.46; Mo 4.45 1.27 8.59; Mo -4.46 1.27 8.59; Mo 2.22 2.91 -9.09; Mo -2.23 2.91 -9.09; Mo 0.00 -0.87 -9.79; Mo 2.22 -2.53 9.23; Mo -2.23 -2.53 9.23; Mo 2.22 2.69 9.23; Mo -2.23 2.69 9.23; Mo 0.00 -1.10 9.94; Mo 6.68 0.07 -7.75; Mo -6.69 0.07 -7.75; Mo 6.68 -0.16 7.91; Mo -6.69 -0.16 7.91; Mo 2.22 0.56 -10.37; Mo -2.23 0.56 -10.37; Mo 0.00 4.36 -9.79; Mo 0.00 4.12 9.94; Mo 4.45 -0.87 -9.78; Mo -4.46 -0.87 -9.79; Mo 2.22 0.30 10.58; Mo -2.23 0.30 10.58; Mo 4.45 -1.10 9.94; Mo -4.46 -1.10 9.94; Mo 0.00 1.75 11.27; Mo 0.00 2.01 -11.28; Mo 0.00 -3.21 -11.28; Mo 0.00 -3.47 11.27; Mo 2.22 -1.80 -11.59; Mo -2.23 -1.80 -11.59; Mo 2.22 -2.05 11.86; Mo -2.23 -2.05 11.86; Mo 4.45 1.75 11.27; Mo -4.46 1.75 11.27; Mo 2.22 3.43 -11.59; Mo -2.23 3.43 -11.59; Mo 4.45 2.01 -11.28; Mo -4.46 2.01 -11.28; Mo 6.68 0.56 -10.37; Mo -6.69 0.56 -10.37; Mo 2.22 3.18 11.86; Mo -2.23 3.18 11.86; Mo 6.68 0.30 10.58; Mo -6.69 0.30 10.58; Mo 0.00 -0.60 12.77; Mo 2.22 0.81 -12.89; Mo -2.23 0.81 -12.89; Mo 4.45 -0.60 12.77; Mo -4.46 -0.60 12.77; Mo 0.00 4.63 12.77; Mo 6.68 0.81 -12.89; Mo -6.69 0.81 -12.89"}, "run_times": ["relaxations with the learned potential PET-MAD, which propose the guest's sites, 3 runs (128 to 152 atoms): 58 to 171 s each on 16 vCPUs (AMD EPYC).", "r²SCAN relaxation, 12 runs (128 to 152 atoms): 177 to 961 s each on 8 vCPUs (AMD EPYC, Intel Xeon).", "r²SCAN single point, with a search for lower electronic states, in the DFT code, 8 runs (128 to 152 atoms): 340 to 1,854 s each on 16 vCPUs (AMD EPYC, Intel Xeon).", "r²SCAN single point, with a search for lower electronic states, in the DFT code, 5 runs (128 to 152 atoms): 35 to 81 s each on one H200.", "PBEsol stresses of the perfect crystal, for its lattice, in the DFT code (1 atoms): 5 s on 16 vCPUs (AMD EPYC).", "PBEsol single point, with a search for lower electronic states, in the DFT code, 7 runs (128 to 152 atoms): 20 to 34 s each on one H200.", "RPBE stresses of the perfect crystal, for its lattice, in the DFT code (1 atoms): 4 s on 16 vCPUs (AMD EPYC).", "RPBE single point, with a search for lower electronic states, in the DFT code, 6 runs (128 to 152 atoms): 19 to 36 s each on one H200.", "RPBE single point, with a search for lower electronic states, in the DFT code (128 atoms): 17 s on one H100.", "r²SCAN relaxation, 5 runs (152 atoms): 16 to 21 s each on one H200."]}